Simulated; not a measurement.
{"conductor": "WSi2 (C11b)", "fault": "antiphase boundary on (1 1 0), with the vector 1/3[0 0 1]", "method": "Plane-wave PAW DFT, in r²SCAN, in a periodic cell.", "no_result": "This antiphase boundary isn't stable in r²SCAN: as the cell relaxed, its two sides slid by 1.3 Å, into the stacking fault with the vector 1/4[1 -1 1].", "run_times": ["r²SCAN relaxation of the bulk, in the DFT code (3 atoms): 50 s on 16 vCPUs (AMD EPYC).", "r²SCAN relaxation of the faulted cell, in the DFT code (54 atoms): 10 s on one H200.", "r²SCAN single points of the grains' perfect crystals, in the DFT code, 2 runs (3 atoms): 6 to 12 s each on one H200.", "r²SCAN single point of the bicrystal, in the DFT code (54 atoms): 101 s on one H200.", "PBEsol relaxation of the bulk, in the DFT code (3 atoms): 18 s on one H200.", "PBEsol single point of the bicrystal, in the DFT code (54 atoms): 56 s on one H200.", "PBEsol single points of the grains' perfect crystals, in the DFT code (3 atoms): 20 s on one H200.", "RPBE relaxation of the bulk, in the DFT code (3 atoms): 15 s on one H200.", "RPBE single point of the bicrystal, in the DFT code (54 atoms): 58 s on one H200.", "RPBE single points of the grains' perfect crystals, in the DFT code (3 atoms): 11 s on one H200.", "r²SCAN transmission in the DFT code (96 atoms): 117 s on one H200.", "PBEsol transmission in the DFT code (96 atoms): 114 s on one H100.", "LAK transmission in the DFT code (96 atoms): 229 s on one H200.", "PBEsol+SOC transmission in the DFT code (96 atoms): 2,272 s on one H200."]}